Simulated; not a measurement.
{"subject": "Segregation of La to the Σ9 (114)[1-10] symmetric tilt boundary of Mo (bcc)", "series": ["Guests at the Σ9 (114)[1-10] symmetric tilt boundary of Mo (bcc), in which the guest changes", "La at the grain boundaries of Mo (bcc), in which the boundary changes", "La at the Σ9 (114)[1-10] symmetric tilt boundary of bcc metals, in which the host changes"], "method": "Plane-wave PAW r²SCAN, at a cutoff of 450 eV, with no spin–orbit coupling, zero-point energy or entropy. The periodic cell has 144 sites and one guest for every 0.84 nm² of the boundary, 8.9 Å from its images. Its size is fixed, and its second boundary, whose atoms are held, is 13.6 Å away. The learned potential PET-MAD proposed forms at the boundary from 25 starts. r²SCAN relaxed 5 of those forms, mostly the likeliest to be lowest. The perfect crystal, in a cell of 128 sites, was searched likewise. The starts had the guest both on sites and in holes, and an atom that it replaces goes to the perfect crystal. A guest beside a vacancy wasn't tried, and a large one may lie lower there. Relaxations ran to 0.015 eV/Å, looser than the program's default, on 5 k-points with a Gaussian smearing of 0.25 eV. Each energy is a single point on 24 k-points, at a smearing of 0.15 eV, with a search for lower electronic states, extrapolated to no smearing. In those the program solves a few k-points and interpolates to the rest, which isn't its default, and the search's trials take a coarser mesh. The other cells' meshes are about as dense. The other methods are such single points on r²SCAN's lowest structures, scaled to their own volume of Mo: PBEsol (300 eV, lengths × 0.9932) and RPBE (300 eV, lengths × 1.008). Neighbours are an element's atoms up to 1.25 times as far as its nearest. A segregation energy is a form's energy less that of the guest's lowest form in the perfect crystal, so a negative one means that the boundary binds it. Whether the guest would dissolve or precipitate isn't tested.", "known_errors": "In our tests on 14 cases in metals, twice the area moved the lowest segregation energy by 0.04 eV on average (6% of the mean size, and at most 0.20 eV), and the change in the work of separation by 0.05 eV on average (5% of the mean size, and at most 0.39 eV). Harder searches on other potentials found a form over 0.05 eV lower, in the bulk or at the boundary, in none of 40 random cases, and on the faces in 1 of 40.", "lab_check": "This sort missed its lab check, of segregation energies in metals. Differences between guests' enthalpies in one metal were off by 0.43 eV, or 139% of their measured size. The median of three of our higher-energy boundaries stood for a polycrystal. Ours is the lowest site's energy at 0 K, while a measurement is made hot, and averages over many sites.", "clean_boundary": {"method": "r²SCAN", "crystal": "bcc", "sigma": 9, "disorientation_deg": 38.94, "energy_J_m2": 2.092, "excess_volume_A": 0.28, "work_of_separation_J_m2": 4.62, "roomiest_hole_radius_A": 2.16, "roomiest_hole_radius_in_the_bulk_A": 1.76, "repeat_in_coincidence_cells": 1, "found_by": "A search of 4,079 trials on interatomic potentials, ranked by the learned PET-MAD, varied the grains' slide, the boundary's number of atoms and its repeat, at the crystal's composition. r²SCAN relaxed the lowest candidates, and this is the lowest of those that ended soundly, or the simplest that ties with it."}, "in_the_perfect_crystal": [{"form": "in place of Mo", "r²SCAN": {"site_without_the_guest": {"neighbours": "14 Mo at a mean 2.91 Å", "Voronoi_volume_A3": 15.6}, "guest_to_neighbours_A": {"Mo": [2.79, 2.79, 2.79, 2.79, 2.79, 2.79, 2.79, 2.79, 3.23, 3.23, 3.23, 3.23, 3.23, 3.23]}, "guest_Voronoi_volume_A3": 16.8, "largest_move_of_the_host_A": 0.08, "guest_Bader_charge_e": 0.42, "guest_Hirshfeld_moment_muB": 0.0}, "PBEsol": {"guest_Hirshfeld_moment_muB": 0.0}, "RPBE": {"guest_Hirshfeld_moment_muB": 0.0}}], "at_the_boundary": [{"form": "in place of Mo, 0.3 Å from the plane (the roomiest site)", "such_places_per_nm2": 4.75, "r²SCAN": {"site_without_the_guest": {"neighbours": "12 Mo at a mean 3.05 Å", "Voronoi_volume_A3": 19.3}, "guest_to_neighbours_A": {"Mo": [2.73, 3.04, 3.1, 3.14, 3.15, 3.15, 3.15, 3.16, 3.16, 3.19, 3.23, 3.36, 3.36, 3.4, 3.4]}, "guest_Voronoi_volume_A3": 21.0, "largest_move_of_the_host_A": 0.13, "guest_Bader_charge_e": 0.98, "guest_Hirshfeld_moment_muB": 0.0, "segregation_energy_eV": -3.15}, "PBEsol": {"guest_Hirshfeld_moment_muB": 0.0}, "RPBE": {"guest_Hirshfeld_moment_muB": 0.0}}, {"form": "in place of Mo, 1.5 Å from the plane", "such_places_per_nm2": 4.75, "r²SCAN": {"site_without_the_guest": {"neighbours": "13 Mo at a mean 2.90 Å", "Voronoi_volume_A3": 16.2}, "guest_off_that_site_A": 0.67, "guest_to_neighbours_A": {"Mo": [2.62, 2.74, 3.07, 3.07, 3.14, 3.21, 3.21, 3.21, 3.21]}, "guest_Voronoi_volume_A3": 20.8, "largest_move_of_the_host_A": 0.74, "guest_Bader_charge_e": 0.88, "guest_Hirshfeld_moment_muB": 0.0, "segregation_energy_eV": -2.21}}, {"form": "on a site of Mo, whose atom it has pushed into a hole, 0.3 Å from the plane", "such_places_per_nm2": 4.75, "r²SCAN": {"site_without_the_guest": {"neighbours": "12 Mo at a mean 3.05 Å", "Voronoi_volume_A3": 19.3}, "guest_to_neighbours_A": {"Mo": [2.85, 3.11, 3.14, 3.17, 3.17, 3.19, 3.19, 3.2, 3.2, 3.27, 3.27, 3.28, 3.28, 3.4, 3.4, 3.43, 3.43]}, "guest_Voronoi_volume_A3": 21.3, "largest_move_of_the_host_but_for_the_pushed_atom_A": 1.19, "guest_Bader_charge_e": 1.1, "guest_Hirshfeld_moment_muB": 0.0, "segregation_energy_eV": -2.13}}, {"form": "in place of Mo, 1.3 Å from the plane", "such_places_per_nm2": 4.75, "r²SCAN": {"site_without_the_guest": {"neighbours": "9 Mo at a mean 2.82 Å", "Voronoi_volume_A3": 16.7}, "guest_off_that_site_A": 0.74, "guest_to_neighbours_A": {"Mo": [2.59, 2.73, 3.07, 3.07, 3.11, 3.19, 3.19, 3.22, 3.22]}, "guest_Voronoi_volume_A3": 20.8, "largest_move_of_the_host_A": 0.61, "guest_Bader_charge_e": 0.87, "guest_Hirshfeld_moment_muB": 0.0, "segregation_energy_eV": -2.1}}, {"form": "in place of Mo, on the plane (the tightest site)", "such_places_per_nm2": 4.75, "r²SCAN": {"site_without_the_guest": {"neighbours": "11 Mo at a mean 2.78 Å", "Voronoi_volume_A3": 15.1}, "guest_off_that_site_A": 0.55, "guest_to_neighbours_A": {"Mo": [2.53, 2.54, 2.86, 2.86, 2.89, 2.89]}, "guest_Voronoi_volume_A3": 18.8, "largest_move_of_the_host_A": 0.61, "guest_Bader_charge_e": 0.37, "guest_Hirshfeld_moment_muB": 0.0, "segregation_energy_eV": -0.28}}], "lowest_form": {"segregation_energy_eV": {"r²SCAN": -3.15, "PBEsol": -2.87, "RPBE": -2.97}, "agreement": "The methods agree on the sign. In r²SCAN, PBEsol and RPBE the boundary binds the guest. They span 0.28 eV, or 9% of the largest."}, "cohesion": {"method": "The cell is parted at the weakest cut that was found for the clean boundary (others may be as weak) by 13 Å of vacuum, with a dipole correction, and relaxed. The change in the work of separation is the guest's energy on the faces less that in its lowest form at the boundary (Rice and Wang's measure), so a positive one strengthens it and a negative one embrittles it. This is ideal brittle parting, with no plasticity, and it matters only as far as the guest gathers there. r²SCAN relaxed 4 of the potential's forms on the faces.", "lab_check": "This sort passed its lab check, of the sign of a guest's effect on cohesion in metals. Most of those measurements are loose, and the size of the change is unchecked.", "with_the_guest_in_its_lowest_form_on_or_just_under_either_face": {"form": "in place of Mo, 0.8 Å beyond the outermost plane of a face", "r²SCAN": {"site_without_the_guest": {"neighbours": "5 Mo at a mean 2.65 Å"}, "guest_off_that_site_A": 0.78, "guest_to_neighbours_A": {"Mo": [3.04, 3.13, 3.13, 3.17, 3.44, 3.44, 3.62]}, "largest_move_of_the_host_A": 0.14, "guest_Bader_charge_e": 1.1, "guest_Hirshfeld_moment_muB": 0.15, "change_in_work_function_eV": -0.68, "segregation_energy_eV": -5.26}, "PBEsol": {"guest_Hirshfeld_moment_muB": 0.0}, "RPBE": {"guest_Hirshfeld_moment_muB": 0.0}, "change_in_work_of_separation_eV_per_guest": {"r²SCAN": -2.11, "PBEsol": -1.98, "RPBE": -1.89}, "at_this_coverage": {"r²SCAN": {"J_m2": -0.4, "percent_of_the_clean_work": -8.7}}, "agreement": "The methods agree on the sign. In r²SCAN, PBEsol and RPBE it lowers the work of separation of the boundary. They span 0.22 eV, or 10% of the largest."}, "with_the_guest_left_where_that_cut_finds_it": {"form": "in place of Mo, 0.3 Å beyond the outermost plane of a face", "r²SCAN": {"site_without_the_guest": {"neighbours": "8 Mo at a mean 2.81 Å"}, "guest_off_that_site_A": 0.97, "guest_to_neighbours_A": {"Mo": [3.03, 3.18, 3.28, 3.28, 3.29, 3.29, 3.38, 3.41, 3.41]}, "largest_move_of_the_host_A": 0.51, "guest_Bader_charge_e": 1.17, "guest_Hirshfeld_moment_muB": 0.0, "change_in_work_function_eV": -0.37, "segregation_energy_eV": -5.07}, "PBEsol": {"guest_Hirshfeld_moment_muB": 0.0}, "RPBE": {"guest_Hirshfeld_moment_muB": 0.0}, "change_in_work_of_separation_eV_per_guest": {"r²SCAN": -1.92, "PBEsol": -1.82, "RPBE": -1.74}, "at_this_coverage": {"r²SCAN": {"J_m2": -0.37, "percent_of_the_clean_work": -7.9}}, "agreement": "The methods agree on the sign. In r²SCAN, PBEsol and RPBE it lowers the work of this parting, which isn't the easiest. They span 0.18 eV, or 9% of the largest."}}, "structure": {"about": "The lowest form at the boundary, relaxed in r²SCAN, in Å, from the guest outwards. The boundary is normal to z.", "cell": [[8.912, 0.0, 0.0], [0.0, 9.452, 0.0], [0.0, 0.0, 27.294]], "atoms": "La 0.00 0.00 0.00; Mo 0.00 -2.73 -0.02; Mo 0.00 2.69 1.42; Mo 0.00 2.78 -1.37; Mo 2.29 0.49 2.09; Mo -2.30 0.49 2.09; Mo 2.30 0.57 -2.08; Mo -2.30 0.57 -2.08; Mo 2.29 2.18 0.00; Mo -2.29 2.18 0.00; Mo 0.00 -1.52 -2.81; Mo 0.00 -1.59 2.82; Mo 2.26 -2.06 -1.40; Mo -2.26 -2.06 -1.40; Mo 2.25 -2.11 1.41; Mo -2.26 -2.11 1.41; Mo 0.00 1.13 -3.48; Mo 0.00 1.03 3.51; Mo 4.45 -0.02 0.09; Mo 0.00 -4.20 -2.07; Mo 0.00 -4.28 2.04; Mo 2.23 3.15 2.82; Mo -2.24 3.15 2.82; Mo 2.23 3.25 -2.77; Mo -2.23 3.25 -2.77; Mo 2.23 -0.94 -4.27; Mo -2.23 -0.94 -4.27; Mo 2.23 -1.04 4.30; Mo -2.23 -1.04 4.30; Mo 4.46 -2.65 -0.02; Mo 2.24 -4.72 0.26; Mo -2.25 -4.72 0.26; Mo 4.45 2.67 1.40; Mo 4.46 2.76 -1.37; Mo 4.45 -1.51 -2.78; Mo 4.45 -1.59 2.80; Mo 2.23 -3.62 -3.50; Mo -2.24 -3.62 -3.50; Mo 2.23 -3.70 3.50; Mo -2.24 -3.70 3.50; Mo 0.00 3.69 4.30; Mo 2.22 1.57 5.01; Mo -2.22 1.57 5.01; Mo 0.00 3.78 -4.28; Mo 2.22 1.67 -4.99; Mo -2.23 1.67 -4.99; Mo 4.45 1.03 3.49; Mo 4.45 1.12 -3.46; Mo 0.00 -0.43 -5.75; Mo 0.00 -0.53 5.76; Mo 0.00 -3.06 -4.97; Mo 0.00 -3.15 4.98; Mo 4.45 -4.18 -2.07; Mo 4.45 -4.26 2.05; Mo 0.00 2.08 6.47; Mo 0.00 2.18 -6.44; Mo 4.45 3.69 4.30; Mo 4.45 3.78 -4.27; Mo 2.22 -2.55 -6.44; Mo -2.23 -2.55 -6.44; Mo 4.45 -0.44 -5.74; Mo 4.45 -0.54 5.75; Mo 2.22 -2.64 6.46; Mo -2.23 -2.64 6.46; Mo 4.45 -3.06 -4.99; Mo 4.45 -3.16 5.00; Mo 2.22 4.20 5.76; Mo -2.23 4.20 5.76; Mo 2.22 4.29 -5.74; Mo -2.23 4.29 -5.74; Mo 2.23 0.10 -7.23; Mo -2.23 0.10 -7.23; Mo 2.23 0.00 7.26; Mo -2.23 0.00 7.26; Mo 4.45 2.08 6.46; Mo 4.45 2.18 -6.43; Mo 0.00 -2.01 -7.94; Mo 0.00 -2.12 7.95; Mo 0.00 -4.63 -7.23; Mo 0.00 4.73 7.26; Mo 2.23 2.61 7.97; Mo -2.23 2.61 7.97; Mo 2.23 2.71 -7.94; Mo -2.23 2.71 -7.94; Mo 0.00 0.51 8.71; Mo 0.00 0.62 -8.70; Mo 4.45 -2.01 -7.94; Mo 4.45 -2.11 7.96; Mo 4.45 -4.63 -7.23; Mo 4.45 -4.72 7.26; Mo 2.23 -1.51 -9.40; Mo -2.23 -1.51 -9.40; Mo 4.45 0.62 -8.70; Mo 4.45 0.51 8.71; Mo 2.22 -1.61 9.43; Mo -2.23 -1.61 9.43; Mo 2.23 -4.11 -8.70; Mo -2.23 -4.11 -8.70; Mo 0.00 3.12 9.42; Mo 2.23 -4.21 8.71; Mo -2.23 -4.21 8.71; Mo 0.00 3.22 -9.40; Mo 2.23 1.15 -10.19; Mo -2.23 1.15 -10.19; Mo 2.23 1.05 10.21; Mo -2.23 1.05 10.21; Mo 0.00 -3.57 -10.19; Mo 0.00 -3.68 10.21; Mo 4.45 3.12 9.42; Mo 4.45 3.22 -9.40; Mo 0.00 -0.97 -10.88; Mo 0.00 -1.07 10.92; Mo 4.45 -3.57 -10.19; Mo 2.23 3.75 -10.89; Mo -2.23 3.75 -10.89; Mo 4.45 -3.68 10.21; Mo 0.00 1.62 11.62; Mo 2.23 3.65 10.93; Mo -2.23 3.65 10.93; Mo 0.00 1.72 -11.66; Mo 4.45 -0.97 -10.88; Mo 4.45 -1.07 10.92; Mo 2.23 -3.10 11.62; Mo -2.23 -3.10 11.62; Mo 2.23 -3.01 -11.66; Mo -2.23 -3.01 -11.66; Mo 2.23 -0.44 -12.27; Mo -2.23 -0.44 -12.27; Mo 2.23 -0.55 12.30; Mo -2.23 -0.55 12.30; Mo 4.45 1.62 11.62; Mo 4.45 1.72 -11.66; Mo 0.00 4.17 12.30; Mo 0.00 4.29 -12.27; Mo 0.00 0.07 13.64; Mo 0.00 -2.56 -13.43; Mo 4.45 4.17 12.30; Mo 4.45 4.29 -12.27; Mo 2.23 2.16 -13.43; Mo -2.23 2.16 -13.43; Mo 4.45 0.07 13.64; Mo 4.45 -2.56 -13.43; Mo 2.23 -4.66 13.64; Mo -2.23 -4.66 13.64"}, "run_times": ["relaxations with the learned potential PET-MAD, which propose the guest's sites, 3 runs (128 to 144 atoms): 87 to 155 s each on 16 vCPUs (Intel Xeon).", "r²SCAN relaxation, 15 runs (128 to 145 atoms): 177 to 4,428 s each on 8 vCPUs (AMD EPYC, Intel Xeon).", "r²SCAN single point, with a search for lower electronic states, in the DFT code, 2 runs (128 atoms): 340 to 345 s each on 16 vCPUs (AMD EPYC).", "PBEsol stresses of the perfect crystal, for its lattice, in the DFT code (1 atoms): 5 s on 16 vCPUs (AMD EPYC).", "PBEsol single point, with a search for lower electronic states, in the DFT code, 3 runs (128 to 144 atoms): 144 to 545 s each on 16 vCPUs (AMD EPYC).", "RPBE stresses of the perfect crystal, for its lattice, in the DFT code (1 atoms): 4 s on 16 vCPUs (AMD EPYC).", "RPBE single point, with a search for lower electronic states, in the DFT code, 3 runs (128 to 144 atoms): 100 to 686 s each on 16 vCPUs (AMD EPYC).", "r²SCAN single point, with a search for lower electronic states, in the DFT code (144 atoms): 48 s on one H200.", "r²SCAN single point, with a search for lower electronic states, in the DFT code, 8 runs (144 to 145 atoms): 53 to 259 s each on one H100.", "PBEsol single point, with a search for lower electronic states, in the DFT code, 4 runs (144 atoms): 24 to 54 s each on one H100.", "RPBE single point, with a search for lower electronic states, in the DFT code, 3 runs (144 atoms): 28 to 42 s each on one H100.", "RPBE single point, with a search for lower electronic states, in the DFT code (144 atoms): 27 s on one H200.", "r²SCAN relaxation (144 atoms): 19 s on one H200.", "r²SCAN relaxation, 7 runs (144 to 145 atoms): 23 to 39 s each on one H100."]}